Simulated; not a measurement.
{"series": "Pairs of Hf on a site of La with a defect on a site of O in hexagonal La2O3, at the charge +2", "what_changes": "the partner", "about": "These values are gathered from the members' own records, and the series may have further members that aren't given here. A pair of members is compared in the methods that have both. The methods disagree on it if two put it in opposite orders, each by more than any stated margin, and it's otherwise too close to tell if one is within that margin. Signs are counted likewise. A percentage is null where the mean size is within the margin. Agreement between methods doesn't show that they're right.", "quantities": [{"quantity": "the relaxation volume with the Fermi level tied to the conduction band's edge, in Å³", "methods_and_checks": ["Plane-wave PAW DFT, from supercells' stresses, with each method on its own lattice. Against measurements, and as a share of their mean size, HSE06 missed the volumes of 12 dopants in Si, Ge, GaAs and diamond by 20% on average, the pressure shifts of 16 levels in Si, Ge, GaAs and InP by 19%, and the traceless dipoles of 6 defects in Si and diamond by 26%, with every clear sign right. Most of those levels' shifts are largely the band's own. No other host was checked, and so no oxide or nitride."], "members": [{"member": "F on a site of O", "HSE06": -3.3, "DD-r²SCAN": -5.4, "r²SCAN": -5.2}, {"member": "a vacancy of O", "HSE06": -5.6, "DD-r²SCAN": -7.3, "r²SCAN": -7.2}], "agreement": {"margin": 0.7, "all methods": {"on_each_member's_sign": {"agree": 2, "disagree": 0}, "on_each_pair's_order": {"agree": 1, "disagree": 0}}, "DD-r²SCAN against HSE06": {"on_each_member's_sign": {"agree": 2, "disagree": 0}, "on_each_pair's_order": {"agree": 1, "disagree": 0}, "mean_difference": -1.9, "mean_absolute_difference_as_percent_of_the_mean_size": 42.7, "mean_absolute_difference_in_changes_between_members_as_percent_of_their_mean_size": 17.4}, "r²SCAN against HSE06": {"on_each_member's_sign": {"agree": 2, "disagree": 0}, "on_each_pair's_order": {"agree": 1, "disagree": 0}, "mean_difference": -1.75, "mean_absolute_difference_as_percent_of_the_mean_size": 39.3, "mean_absolute_difference_in_changes_between_members_as_percent_of_their_mean_size": 13.0}}}]}